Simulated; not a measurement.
{"series": "Local modes of B_Si–N_Si in silicon, by charge", "what_changes": "the charge", "about": "These values are gathered from the members' own records, and the series may have further members that aren't given here. A pair of members is compared in the methods that have both. The methods disagree on it if two put it in opposite orders, each by more than any stated margin, and it's otherwise too close to tell if one is within that margin. Signs are counted likewise. A percentage is null where the mean size is within the margin. Agreement between methods doesn't show that they're right.", "quantities": [{"quantity": "the harmonic wavenumber of the highest local vibrational mode of the defect's light atoms and their neighbours, in cm⁻¹", "methods_and_checks": ["Plane-wave PAW DFT in VASP, by finite displacements, in cells of 64 to 224 sites. Each method relaxes the defect itself, on one fixed lattice. A mode counts as local only outside the host's phonon bands, so a defect with none may still vibrate faster than one whose mode lies in a gap between them. Another method's value is for the mode that is highest in r²SCAN, though it may not be that method's own highest. It's r²SCAN's value times their ratio, which may be from a smaller cell or fewer k-points. A small v is a vacancy. For modes of heavier atoms, r²SCAN passed a check against 45 measured lines in semiconductors, with none in an oxide. It found no mode for one. Its harmonic values of the rest were 2.0% off on average and 9% at worst, and its changes between defects in one host were 8% off, with the right sign in 269 of the 270 that were over 3%. HSE06 was about 2% off, and PBEsol and RPBE 3 to 4% too low."], "members": [{"member": "-1", "note": "In r²SCAN it lies 37% above the host's phonon bands. The light atom with the largest share is B (79%), which is nearest to Si at 2.01 Å and Si at 2.01 Å.", "r²SCAN": 710.0, "HSE06": 724.0, "PBEsol": 717.0, "RPBE": 718.0}, {"member": "0", "note": "In r²SCAN it lies 34% above the host's phonon bands. The light atom with the largest share is B (78%), which is nearest to Si at 2.03 Å and Si at 2.03 Å.", "r²SCAN": 698.0, "HSE06": 704.0, "PBEsol": 703.0, "RPBE": 703.0}], "agreement": {"margin": 10.0, "all methods": {"on_each_member's_sign": {"agree": 2, "disagree": 0}, "on_each_pair's_order": {"agree": 1, "disagree": 0}}, "HSE06 against r²SCAN": {"on_each_member's_sign": {"agree": 2, "disagree": 0}, "on_each_pair's_order": {"agree": 1, "disagree": 0}, "mean_difference": 10.0, "mean_absolute_difference_as_percent_of_the_mean_size": 1.4, "mean_absolute_difference_in_changes_between_members_as_percent_of_their_mean_size": 66.7}, "PBEsol against r²SCAN": {"on_each_member's_sign": {"agree": 2, "disagree": 0}, "on_each_pair's_order": {"agree": 1, "disagree": 0}, "mean_difference": 6.0, "mean_absolute_difference_as_percent_of_the_mean_size": 0.9, "mean_absolute_difference_in_changes_between_members_as_percent_of_their_mean_size": 16.7}, "RPBE against r²SCAN": {"on_each_member's_sign": {"agree": 2, "disagree": 0}, "on_each_pair's_order": {"agree": 1, "disagree": 0}, "mean_difference": 6.5, "mean_absolute_difference_as_percent_of_the_mean_size": 0.9, "mean_absolute_difference_in_changes_between_members_as_percent_of_their_mean_size": 25.0}}}]}